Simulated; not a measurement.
{"formula": "Sr8Rh3NbO16", "space_group": "I-42m", "property": "magnetic ground state among collinear orders", "method": {"name": "r²SCAN", "program": "dft", "known_error": "On oxides and halides that come out as metals without a U in our tests, it told rightly whether a magnet has a net moment or is an antiferromagnet in 25 of 44, and gave moments to 32 of 38 that have no magnetic order. Its competing phases and elements may have used one too. Put on one zero, their energies agreed within 0.13 meV per atom in nine of ten, but about one magnetic run in fifty ended in another state."}, "notes": ["The moments are spins alone, and a site's is that within a sphere whose radius is about 0.4 of its atom's shortest bond. That holds only a third to three quarters of a 4d or 5d ion's spin.", "A label such as Rh2 counts that element's sites, in the structure's order.", "Without a U, r²SCAN can turn an insulating oxide or halide with moments into a metal.", "r²SCAN can give a metal moments that are too large, or that the real one lacks, and can choose the wrong order."], "caution": "Some of these results are doubtful; see the notes after them.", "values": {"magnetic_order": "ferromagnetic", "kind_of_order_is_decided_in_this_method": false, "net_moment_μB_per_formula_unit": 1.99, "magnetisation_T": 0.06, "site_moments_μB": {"Rh2": 0.48, "Rh1": 0.1, "O4": 0.13}, "spin_polarisation_at_fermi_level_percent": -92, "list_of_orders": [{"order": "parallel spins", "energy_meV_per_magnetic_atom": 0}, {"order": "spins opposed in none of the Rh2–Rh2 pairs at 3.90 Å and all at 12.79 Å", "energy_meV_per_magnetic_atom": 0.1}, {"order": "spins opposed in 1/4 of the Rh2–Rh2 pairs at 3.90 Å and none at 12.79 Å", "energy_meV_per_magnetic_atom": 13.2}, {"order": "spins opposed in half of the Rh2–Rh2 pairs at 3.90 Å and none at 12.79 Å (0.3 μB on Rh)", "energy_meV_per_magnetic_atom": 36}]}, "structure": {"cell": {"a": 5.513, "c": 25.577}, "sites": [["Sr", "4e", 0, 0, 0.1766], ["Sr", "4e", 0, 0, 0.3221], ["Sr", "8h", 0, 0.5, 0.0746], ["Rh", "2a", 0, 0, 0], ["Rh", "4d", 0, 0.5, 0.25], ["Nb", "2b", 0, 0, 0.5], ["O", "4e", 0, 0, 0.0814], ["O", "4e", 0, 0, 0.4203], ["O", "8h", 0, 0.5, 0.1695], ["O", "8i", 0.2091, 0.2091, 0.2498], ["O", "8i", 0.248, 0.248, 0.5]], "relaxed_in": "r²SCAN", "starting_structure": "a guess, made by putting other elements into another crystal's structure, and relaxing or resizing it with learned potentials"}, "ground_state": {"method": "r²SCAN", "program": "dft", "energy_above_hull_meV_per_atom": 2}, "notes_on_the_results": {"notes": ["By their coarse meshes of k-points, the list's energies can be several meV off.", "The polarisation is averaged over about 0.1 eV, and is negative since it favours the minority spin.", "The crystal's relaxation began in space group I-4 with 28 atoms in the primitive cell, and ended within 0.03 Å of the higher symmetry of space group I-42m.", "The magnetic order is undecided, since the lowest states are too close to rank with confidence. One of them has a net moment of 1.7 μB per formula unit, and the values are for another. The pairs that O bridges at over 140° are Rh–O–Rh at 3.90 Å (161°).", "This is the lowest state found from 18 collinear starts. The list's distances and energies, per magnetic atom, are from rougher runs with fewer k-points, on the structure relaxed from parallel spins. With the two compared states relaxed and with the full k-points, the best other state lies 0.1 meV per magnetic atom higher. The list leaves out further states, from +36 up. The atoms that count as magnetic here are 2/3 of the Rh.", "The Rh ions lie on a symmetry axis and, by a rough count from the net moment, may have their d level partly filled. Uniform strains that split it led to no clearly lower state, but no run started from a Jahn–Teller distortion that alternates from ion to ion. So r²SCAN could have missed a gap that needs such a distortion, or an order of the orbitals or charges.", "The majority spin has a gap of 0.72 eV, with the Fermi level within 0.05 eV of its lower edge.", "The ground state leaves out spin–orbit coupling, which is strong on Rh, and can change or remove the moments, and with them the order and any gap."]}}